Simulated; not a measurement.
{"property": "nucleation of a metal on a surface: a small cluster, flat against heaped", "metal": "Au", "atoms": 4, "substrate": "α-cristobalite SiO₂(101) with 4.9 F per nm²", "series": ["Au clusters on α-cristobalite SiO₂(101) with 4.9 F per nm², by the number of atoms", "Clusters of 4 atoms on α-cristobalite SiO₂(101) with 4.9 F per nm², by the metal", "Clusters of 4 Au atoms, by the substrate"], "slab": "The slab was cut from the bulk crystal, with two sheets of tetrahedra. Its lowest layers are held at the bulk's places, and their cut bonds are capped with H. Its top was annealed with the learned potential PET-MAD-S 1.6, and r²SCAN+rVV10 then chose among several forms. Its cell has 104 atoms.", "method": "Plane-wave PAW DFT, with a dipole correction, a 2×2 k-mesh and 0.03 eV of Gaussian smearing, from which the energies are extrapolated to none. r²SCAN+rVV10 (cutoff 570 eV) chose the structures. PBEsol (510 eV) and rev-vdW-DF2 (510 eV) relaxed those again wherever they give a value, with no wider search. All are on r²SCAN+rVV10's lattice. HSE06+D3(BJ) (510 eV) gives single points on r²SCAN+rVV10's structures. In the DFT code each final energy had a search for lower electronic states with collinear spins, which doesn't try every magnetic order. There is no spin–orbit, zero-point or thermal term, and no vibrations were calculated. The free atom is in each method's lowest state, which needn't be the real atom's.", "search": "The learned potentials PET-MAD-S v1.6.0 and PET-OMat-S v1.0.0 (with D3) and a third one relaxed 470 random, grown and altered starts, and any that split or came within 4.3 Å of its periodic image was dropped. r²SCAN+rVV10 at 450 eV on a 1×1 k-mesh shifted off Γ began to relax 15 of their low structures, and went on with 8, of which 4 had the full settings. A potential also chose some of the relaxations' steps, but every structure here ends on DFT's own forces (at most 0.06 eV/Å, or 0.08 in the other relaxed methods).", "definitions": "A cluster is heaped if an atom sits on top of others, or stands over 1.2 Å above one and clearly further from the slab, so an upright one counts. Any other is called flat, and can be tilted, puckered or even three-dimensional. Either may be a saddle. One under which a bond of the slab has parted counts apart, as reacted. Reactions, alloying and defects weren't searched for. But for their difference, the energies are of the lower of flat and heaped, and a positive binding is a gain.", "known_errors": "This method missed our own marks against measurements. In r²SCAN+rVV10, dimers' binding on metals had a median error of 47% (0.09 eV; always guessing the measured median gives 34%), too strong in 6 of 14, with the right sign in 10 of 11 changes over 0.1 eV. Lone atoms' binding, nearly all on metals, had a median error of 26% (0.53 eV; always guessing the measured median gives 15%), too strong in 21 of 26, with the right sign in 48 of 62 changes over 0.1 eV. Whether the flat cluster of six is the lower gave the observed wetting in 50 of 59 pairs, and wrongly said 'wets' in 9 and 'does not wet' in 0, while guessing that metals alone are wetted gets 50. No nitride, silica or passivated face was among these. A search of twice the effort from another seed, on 25 random pairs of this sort, ended over 0.1 eV lower for 8 of 129 structures and as much higher for 1 (by at most 1.2 eV, or 11% of that one's binding against free atoms). It found 6 forms that the first hadn't, and missed 3. With a denser mesh (and a metal one layer thicker) or a wider sheet, the binding per atom of 12 clusters of four against free atoms moved by at most 0.09 eV (2%). Heaped less flat moved by at most 0.11 eV (10% of its mean size), but for one case whose new search missed the lowest heap, by 2.0 eV.", "note": "Its flat form's atoms differ in height by 1.1 Å, so that form isn't a level layer.", "energies_eV": {"heaped less flat, for the whole cluster (positive if flat is lower)": {"r²SCAN+rVV10": -0.09, "PBEsol": -0.06, "rev-vdW-DF2": -0.05, "HSE06+D3(BJ)": -0.02}, "binding per atom, against lone adatoms": {"r²SCAN+rVV10": 1.57, "PBEsol": 1.75, "rev-vdW-DF2": 1.51, "HSE06+D3(BJ)": 1.4}, "binding of the last atom, against a lone adatom": {"r²SCAN+rVV10": 2.52, "PBEsol": 2.83, "rev-vdW-DF2": 2.44}, "energy per atom over the bulk metal": {"r²SCAN+rVV10": 1.9, "PBEsol": 1.88, "rev-vdW-DF2": 1.66}, "binding per atom, against free atoms": {"r²SCAN+rVV10": 1.92, "PBEsol": 1.86, "rev-vdW-DF2": 1.71, "HSE06+D3(BJ)": 1.65}, "binding against two clusters, of 2 and 2 atoms": {"r²SCAN+rVV10": 1.33, "PBEsol": 1.44, "rev-vdW-DF2": 1.22, "HSE06+D3(BJ)": 1.19}}, "agreement_on_the_sign": {"heaped less flat, for the whole cluster (positive if flat is lower)": "too close to tell, as a value is within 0.05 eV of zero", "binding per atom, against lone adatoms": "all 4 methods agree"}, "structures_in_r²SCAN+rVV10": {"surface_cell_ang": [[12.86, 0.0], [-2.05, 12.69]], "flat": {"shape": "planar", "raised_atoms": 0, "distances_between_neighbours_ang": [2.57, 2.64, 2.65, 2.66, 2.67], "each_atom's_nearest_in_the_slab_ang": ["F 2.54", "F 3.07", "F 2.94", "F 3.14, O 3.35, Si 3.54"], "heights_over_the_clean_slab's_highest_atom_but_H_ang": [1.02, 1.64, 2.11, 1.31], "largest_move_of_a_slab_atom_but_H_ang": 0.14, "bader_charge_e": 0.06, "atoms'_Hirshfeld_moments_muB": [0.0, 0.0, 0.0, 0.0], "moment_of_the_cell_muB": 0.0, "highest_filled_and_lowest_empty_level_on_the_mesh_from_the_vacuum_eV": [-5.68, -4.23], "binding_within_the_cluster_lifted_off_and_frozen_eV": 6.8, "binding_of_that_frozen_cluster_to_the_slab_eV": 0.8, "distance_to_its_periodic_image_ang": 8.7, "atoms_from_its_middle_ang": ["Au 1.01 0.63 -0.50", "Au -1.19 1.99 0.12", "Au -0.96 -0.60 0.59", "Au 1.14 -2.02 -0.21"], "nearest_slab_atoms_ang": ["F 2.99 1.04 -2.03", "F -2.66 -1.69 -1.54", "F -0.82 4.18 -2.00", "F 1.12 -4.87 -1.53", "O -1.12 -0.14 -2.94", "O 2.62 -3.31 -2.92"]}, "heaped": {"shape": "planar", "raised_atoms": 1, "distances_between_neighbours_ang": [2.49, 2.53, 2.63, 2.66], "each_atom's_nearest_in_the_slab_ang": ["F 2.40", "O 3.29", "O 2.69", "F 4.30"], "heights_over_the_clean_slab's_highest_atom_but_H_ang": [1.21, 1.63, 0.48, 3.15], "largest_move_of_a_slab_atom_but_H_ang": 0.17, "bader_charge_e": 0.03, "atoms'_Hirshfeld_moments_muB": [0.0, 0.0, 0.0, 0.0], "moment_of_the_cell_muB": 0.0, "highest_filled_and_lowest_empty_level_on_the_mesh_from_the_vacuum_eV": [-5.97, -4.1], "binding_within_the_cluster_lifted_off_and_frozen_eV": 6.72, "binding_of_that_frozen_cluster_to_the_slab_eV": 0.97, "distance_to_its_periodic_image_ang": 8.6, "atoms_from_its_middle_ang": ["Au 2.06 -0.27 -0.41", "Au -0.52 0.25 0.01", "Au -2.41 1.40 -1.14", "Au 0.87 -1.38 1.54"], "nearest_slab_atoms_ang": ["F 3.65 0.33 -2.10", "O -4.06 2.39 -3.01", "O -1.63 2.58 -4.06", "O -0.34 -0.88 -3.07", "F -5.64 0.92 -1.60", "F -0.11 3.58 -2.12", "O -2.98 -0.90 -3.49", "F -1.90 -2.35 -1.61"]}}, "states_in_HSE06+D3(BJ)": {"flat": {"moment_of_the_cell_muB": 0.0, "highest_filled_and_lowest_empty_level_on_the_mesh_from_the_vacuum_eV": [-5.76, -3.83]}, "heaped": {"moment_of_the_cell_muB": 0.0, "highest_filled_and_lowest_empty_level_on_the_mesh_from_the_vacuum_eV": [-6.03, -3.69]}, "clean slab": {"band_edges_from_the_vacuum_on_a_2x2_mesh_through_Gamma_eV": [-10.29, -2.06]}, "D3's_part_of_heaped_less_flat_which_can_jump_with_coordination_eV": 0.03}, "lone_adatom": {"binding_against_the_free_atom_eV": {"r²SCAN+rVV10": 0.35, "PBEsol": 0.11, "rev-vdW-DF2": 0.19, "HSE06+D3(BJ)": 0.25}, "in_r²SCAN+rVV10": {"each_atom's_nearest_in_the_slab_ang": ["O 3.10, O 3.21, O 3.22, F 3.29, O 3.31, F 3.42"], "heights_over_the_clean_slab's_highest_atom_but_H_ang": [0.55], "largest_move_of_a_slab_atom_but_H_ang": 0.06, "bader_charge_e": 0.03, "atoms'_Hirshfeld_moments_muB": [0.8], "moment_of_the_cell_muB": 1.0, "highest_filled_and_lowest_empty_level_on_the_mesh_from_the_vacuum_eV": [-6.41, -5.21]}}, "free_atom's_unpaired_electrons": {"r²SCAN+rVV10": 1.0, "PBEsol": 1.0, "rev-vdW-DF2": 1.0, "HSE06+D3(BJ)": 1.0}, "bulk_metal_cohesive_energy_eV": {"r²SCAN+rVV10": 3.82, "PBEsol": 3.73, "rev-vdW-DF2": 3.37}, "clean_slab_in_r²SCAN+rVV10": {"band_edges_from_the_vacuum_on_a_2x2_mesh_through_Gamma_eV": [-9.39, -2.32]}, "other_runs": "Those of the lone adatom, the clean slab and the other references are in this pair's record of two atoms, and each smaller cluster's in its own.", "run_times": ["relaxations with a learned potential, and not DFT, 5 runs (108 atoms): 1 to 32 s each on one shared H100.", "search for a cluster's structures on the learned potential PET-MAD-S v1.6.0 (108 atoms): 997 s on 8 vCPUs (AMD EPYC).", "search for a cluster's structures on the learned potential PET-OMat-S v1.0.0 (108 atoms): 954 s on 8 vCPUs (AMD EPYC).", "r²SCAN+rVV10 points of a first look at a cluster, in the DFT code, 6 runs (108 atoms): 95 to 343 s each on 8 vCPUs (AMD EPYC, Intel Xeon).", "r²SCAN+rVV10 points of a first look at a cluster (first steps chosen on PET-MAD-S v1.6.0, corrected to them), in the DFT code, 4 runs (108 atoms): 131 to 225 s each on 8 vCPUs (AMD EPYC, AMD EPYC 9755, Intel Xeon).", "r²SCAN+rVV10 points of a first look at a cluster (first steps chosen on PET-OMat-S v1.0.0, corrected to them), in the DFT code, 5 runs (108 atoms): 137 to 419 s each on 8 vCPUs (AMD EPYC 9755, Intel Xeon).", "r²SCAN+rVV10 points that relax a cluster (first steps chosen on PET-MAD-S v1.6.0, corrected to them), in the DFT code, 2 runs (108 atoms): 57 to 104 s each on 8 vCPUs (AMD EPYC, AMD EPYC 9755).", "r²SCAN+rVV10 points that relax a cluster, in the DFT code, 6 runs (108 atoms): 66 to 182 s each on 8 vCPUs (AMD EPYC, AMD EPYC 9755, Intel Xeon).", "r²SCAN+rVV10 points that relax a cluster, with the search for lower states (first steps chosen on PET-MAD-S v1.6.0, corrected to them), in the DFT code, 2 runs (108 atoms): 748 to 1,081 s each on 16 vCPUs (AMD EPYC 9755).", "r²SCAN+rVV10 points that relax a cluster, with the search for lower states, in the DFT code, 2 runs (108 atoms): 384 to 522 s each on 16 vCPUs (AMD EPYC, Intel Xeon 6975P-C).", "PBEsol points that relax a cluster, with the search for lower states, in the DFT code, 2 runs (108 atoms): 147 to 223 s each on 16 vCPUs (Intel Xeon).", "rev-vdW-DF2 points that relax a cluster, with the search for lower states, in the DFT code, 2 runs (108 atoms): 190 to 281 s each on 16 vCPUs (AMD EPYC, Intel Xeon).", "HSE06+D3(BJ) single point of a cluster on its slab, with the search for lower states, in the DFT code, 2 runs (108 atoms): 1,733 to 3,504 s each on 32 vCPUs (AMD EPYC 9755, Intel Xeon).", "r²SCAN+rVV10 single points of a cluster lifted off its slab, with the search for lower states, in the DFT code, 2 runs (4 atoms): 128 to 168 s each on 8 vCPUs (AMD EPYC 9755)."]}